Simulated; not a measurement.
{"formula": "Ca(AsF6)(BF4)", "space_group": "Pnma", "property": "effective masses", "method": {"name": "r²SCAN without spin–orbit coupling or phonons, as the bare bands' conductivity masses, averaged over each edge's carriers at 300 K", "program": "The DFT code and BoltzTraP2 26.3.1", "known_error": "We have no test on bands as narrow as its holes', whose masses depend strongly on the functional, and whose real carriers often hop as small polarons, while in our tests the electrons' masses of 12 semiconductors were 8% off HSE06's."}, "notes": ["A carrier's mass is the harmonic mean over directions.", "The distance to the next band is the least at one k-point, among the states within 0.1 eV of the edge.", "A density-of-states mass gives the effective density of states at 300 K, and can lie under the conductivity mass where a band isn't parabolic.", "Values are capped at 50 mₑ. A heavier mass is only rough, and the interpolation's noise can make it far too light.", "The remaining notes are on the crystal's structure and ground state.", "The gap of a halide in r²SCAN is typically 25 to 35% too narrow, by our tests."], "structure": {"cell": {"a": 9.933, "b": 5.815, "c": 11.166}, "sites": [["Ca", "4c", 0.2323, 0.25, 0.115], ["B", "4c", 0.3612, 0.25, 0.4295], ["As", "4c", 0.4836, 0.25, 0.805], ["F", "4c", 0.0015, 0.25, 0.0704], ["F", "4c", 0.0815, 0.25, 0.8205], ["F", "4c", 0.3161, 0.25, 0.3108], ["F", "4c", 0.386, 0.25, 0.9336], ["F", "8d", 0.0843, 0.0365, 0.6309], ["F", "8d", 0.1207, 0.5385, 0.2438], ["F", "8d", 0.1875, 0.5554, 0.989]], "relaxed_in": "r²SCAN", "starting_structure": "a guess, made by putting other elements into another crystal's structure, and relaxing or resizing it with learned potentials"}, "values": {"electron_mass_mₑ": 1.3, "electron_masses_by_direction_mₑ": {"along b": 1.2, "along c": 1.3, "along a": 1.4}, "electron_density_of_states_mass_mₑ": 1.3, "effective_density_of_conduction_states_at_300_K_per_cm3": 3.5e+19, "conduction_bottom_at": "Γ", "distance_to_the_next_conduction_band_eV": 0.23, "hole_mass_mₑ": 20, "hole_masses_by_direction_mₑ": {"along b": 9.0, "along c": "over 50", "along a": "over 50"}, "hole_density_of_states_mass_mₑ": 11, "effective_density_of_valence_states_at_300_K_per_cm3": 9.4e+20, "valence_top_at": "Γ", "distance_to_the_next_valence_band_eV": 0.0}, "ground_state": {"method": "r²SCAN", "program": "dft", "energy_above_hull_meV_per_atom": 0, "magnetic_order": "none"}, "notes_on_the_results": {"notes": ["Holes, whose edge lies at Γ: 8.96 mₑ along b, 53 along c and 57 along a, with a harmonic mean of 20.3. Their density-of-states mass, with all bands and valleys, is 11.2 mₑ. At the edge's own wavevector, the next band lies 0.04 eV lower. Among the states within 0.1 eV of the edge, that vertical distance falls to zero."]}, "run_times": {"this_property": ["r²SCAN single point with band energies, 6 runs (52 atoms, 16 k-points): from 16 s (bands at 31 k-points) to 1.8 min (bands at 320 k-points) on 16 vCPUs (AMD EPYC), summing to 5.8 min.", "BoltzTraP2, band interpolation and Boltzmann transport (52 atoms, 17 bands, 221 irreducible k-points): 12 s on 4 vCPUs (AMD EPYC).", "Together these used 94 vCPU-minutes."]}}